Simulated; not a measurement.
{"formula": "Zr2PdAu", "space_group": "Pmc2_1", "property": "orbital make-up of the electronic states", "method": {"name": "r²SCAN, with Löwdin's projections of the states", "program": "our DFT code", "known_error": "In our tests on 61 crystals, our DFT code and VASP agreed within 0.05 eV on a centre and 1 point on a share nine times in ten, but another choice of orbitals often changes a share by 10 to 60% of itself, and typically moves a centre by 0.1 eV, or by 0.3 for an early metal's d and 0.7 for a metal's p."}, "notes": ["Our DFT code projects the states on free atoms' orbitals, made orthogonal by Löwdin's method, and our own script averages over energy, so counts and shares are approximate.", "A shell's centre is the mean energy of the middle 80% of its filled states, over all its element's atoms, and its marks are the means around their 10% and 90% points. Its count includes its share of the bonds, so a formally empty shell has one too.", "Energies are from the Fermi level, and states are counted down to −12 eV, or −17 for Zr 4d. A shell may have gaps between its marks, so its centre is a mean and needn't be a level. Weight in a distant band can pull a mark far out, and the centre too.", "Densities of states are of both spins, and are converged to about 5%, except beside narrow peaks and in dips. Those at the Fermi level are averaged over about 0.1 eV, so beside a steep edge they take in its tail.", "The rest of the states lies in shells that aren't named, such as most elements' outer s, or in no orbital, as between the atoms. Most metals' empty p shells aren't projected on, so their neighbours' counts and shares take in part of that weight.", "These states are calculated without spin–orbit coupling, which would split Au 5d."], "caution": "The crystal's structure or ground state is in some doubt; see the notes after the results.", "values": {"filled_shells": {"Zr 4d": {"electrons_per_atom": 3.0, "centre_eV": -2.22, "lower_mark_eV": -5.8, "upper_mark_eV": -0.2}, "Pd 4d": {"electrons_per_atom": 9.1, "centre_eV": -3.86, "lower_mark_eV": -5.2, "upper_mark_eV": -2.9}, "Au 5d": {"electrons_per_atom": 9.4, "centre_eV": -5.69, "lower_mark_eV": -6.3, "upper_mark_eV": -4.0}}, "states_at_the_fermi_level_per_eV_per_atom": 0.91, "mean_states_per_eV_per_atom_in_ranges_from_the_fermi_level": {"−1.5 to 0 eV": 0.69, "−0.3 to 0 eV": 0.88, "0 to 0.3 eV": 0.79, "0 to 1.5 eV": 0.98}, "shares_at_the_fermi_level_percent": {"Zr 4d": 69, "Pd 4d": 6, "Au 5d": 4, "the rest": 20}, "states_at_the_fermi_level_per_eV_per_atom_of_its_element": {"Zr 4d": 1.27, "Pd 4d": 0.23, "Au 5d": 0.14}}, "structure": {"cell": {"a": 4.42, "b": 5.562, "c": 6.405}, "sites": [["Zr", "2a", 0, 0.1218, 0], ["Zr", "2b", 0.5, 0.3974, 0.343], ["Pd", "2a", 0, 0.4007, 0.6239], ["Au", "2b", 0.5, 0.0971, 0.715]], "relaxed_in": "r²SCAN", "starting_structure": "a guess, made by putting other elements into another crystal's structure, and relaxing or resizing it with learned potentials"}, "ground_state": {"method": "r²SCAN", "program": "our DFT code", "energy_above_hull_meV_per_atom": 21, "magnetic_order": "ferromagnetic", "kind_of_order_is_decided_in_this_method": false}, "notes_on_the_results": {"notes": ["Within 1.5 eV of the Fermi level the density of states, per eV and atom and averaged over about 0.1 eV, is highest (1.24) at +0.80 eV. Within 1.5 eV of the Fermi level it is lowest (0.52) at the lower end of that range.", "The remaining notes are on the crystal's structure and ground state.", "The magnetic order is undecided, since the lowest states are too close to rank with confidence. DFT often gives a metal weak moments that the real one lacks, so this one's may not be real."]}, "run_times": {"this_property": ["Our DFT code, r²SCAN single point with density of states (8 atoms, 336 k-points, 1,800-point k-mesh for the density of states, spin-polarised): 1.9 min on 16 vCPUs (AMD EPYC)."]}}